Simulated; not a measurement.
{"formula": "TiMo2GaC2", "space_group": "P6_3/mmc", "property": "Bader charges", "method": {"name": "r²SCAN, with Bader's analysis of the density", "program": "our DFT code", "known_error": "In our tests on over 100 crystals, our DFT code's and VASP's mean charges of an element differed by 0.01 e in the median, and by about 0.3 e at most, in perchlorates, where our DFT code's match a calculation with all the electrons."}, "notes": ["A Bader charge is not an oxidation state: in a salt it's usually smaller, and in an alloy it also counts how the atoms share the space.", "Our own script averages the atoms' charges, and gives any maximum of the density on a bond between two like atoms of a non-metal or metalloid to those atoms.", "Electrons between the atoms, as in an electride, count as an atom's unless the density has a maximum there."], "structure": {"cell": {"a": 2.996, "c": 18.567}, "sites": [["Ti", "2a", 0, 0, 0], ["Mo", "4f", "1/3", "2/3", 0.1346], ["Ga", "2b", 0, 0, 0.25], ["C", "4f", "1/3", "2/3", 0.5689]], "relaxed_in": "r²SCAN", "starting_structure": "a guess, made by putting other elements into another crystal's structure, and relaxing or resizing it with learned potentials"}, "values": {"mean_charges_e": {"Ti": 1.76, "Mo": 0.85, "Ga": -0.24, "C": -1.61}, "mean_basin_volumes_Å3": {"Ti": 7.7, "Mo": 13.8, "Ga": 16.0, "C": 10.4}}, "ground_state": {"method": "r²SCAN", "program": "our DFT code", "energy_above_hull_meV_per_atom": 0, "magnetic_order": "none"}, "run_times": {"this_property": ["Our DFT code, r²SCAN single point with Bader charges (12 atoms, 867 k-points): 28 s on 4 vCPUs (AMD EPYC)."]}}